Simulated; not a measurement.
{"material": "C2/c Lu₂SiO₅(10-1) on F-43m InP(110)", "family": "junctions of semiconductors and insulators", "design": {"substrate": "InP", "film": "Lu2SiO5", "fit": 1}, "method": "One abrupt interface between two stoichiometric slabs in vacuum, at 0 K, with the film strained to the substrate. Indices are on the axes of each space group's standard setting. Each crystal was relaxed beforehand in r²SCAN+rVV10 in VASP. The learned potential PET-MAD ranked its faces and endings, and with D3 chose the arrangement, and but for magnetic metals and some other magnets set the film's thinning and inner displacements and each slab's far face, which DFT holds as they are. r²SCAN+rVV10 in our DFT code (PAW, 480 eV, dipole correction) relaxed up to 6 Å on each side of the interface, and the same atoms of each slab alone, for up to three pairs of endings. The values are those of the pair with the highest work of separation less the cost of its two cuts, which is the potential's less what the bare slabs gain in DFT. Band edges are those of the unstrained bulk crystals in HSE06, plus any spin–orbit shift from r²SCAN in VASP, lined up by the atoms' potentials in each slab's middle, and followed to the interface along any field there.", "check_against_measurements": {"summary": "The valence offsets were compared with published measurements on 103 pairs, whatever face was measured, and the conduction offsets on 40, many of them derived from measured gaps. They were 0.91 and 0.93 eV off (root mean square). Half of the valence offsets were within 0.38 eV, but 19 missed by over 1 eV, and the worst by 3.9 eV. Sorted afterwards, those with a face that is said to be made neutral by a partly filled plane, or with a warning of a field, did no better than predicting no change, and those with a gap of over 6 eV were about 1.2 eV off. The work and the dipole are unchecked. About a fifth of the library was added after this comparison: most of its magnets, ordered alloys and semimetals, every crystal of over 24 atoms, and those with Pr, Nd or a noble gas.", "properties": {"valence offset": {"bar": "missed, with a mean error in a change of 0.92 eV, against a bar of 0.35 and 1.76 for predicting no change", "least_change_taken_as_resolved": "0.95 eV"}, "conduction offset": {"bar": "missed, with a mean error in a change of 0.70 eV, against a bar of 0.35 and 1.42 for predicting no change", "least_change_taken_as_resolved": "0.95 eV"}}}, "known_limit": "Where our DFT code holds a lanthanide's 4f shell in the core, it uses pslibrary's PAW files with an added f projector. That projector was set by agreement with VASP, so a repeat in VASP isn't wholly independent. Our DFT code often warns that a k-mesh, which is shifted off Γ, lacks the crystal's symmetry. For 107 bulk crystals with that warning, the HSE06 gaps were within 0.1 eV of VASP's. Its effect on the slabs is untested.", "warnings": ["The 4f electrons of Lu are held in the core, as for a trivalent atom, by pslibrary's PAW files with an added f projector that was set by agreement with VASP.", "Only those faces of Lu₂SiO₅ that have small cells were tried, so it may have one of lower energy.", "Nothing tests how far the two crystals would react in time, or whether this interface could be grown. Other faces, endings or oxygen contents can give very different values."], "caution": "Some of these results are doubtful; see the notes after them.", "substrate": {"formula": "InP", "space_group": "F-43m", "lattice_lengths_A": [5.886, 5.886, 5.886], "face": "(110)", "cells_in_the_ending": 1, "outer_planes_before_relaxing": "InP, InP at 2.1 Å", "on_the_relaxed_bare_face": "each element's outermost atom lies at a depth of 0.0 Å for P and 0.7 Å for In", "hse06_gap_eV": 1.38, "r2scan_rvv10_gap_without_spin_orbit_coupling_eV": 1.06, "spin_orbit_coupling_included": true, "bare_ionisation_energy_eV": 5.62, "bare_electron_affinity_eV": 4.24}, "film": {"formula": "Lu2SiO5", "space_group": "C2/c", "lattice_lengths_A": [14.141, 6.564, 10.09], "face": "(10-1)", "cells_in_the_ending": 1, "outer_planes_before_relaxing": "O₄, Lu₂ at 0.4 Å, Si₂O₂ at 1.0 Å, Lu₂O₂ at 1.7 Å", "on_the_relaxed_bare_face": "each element's outermost atom lies at a depth of 0.0 Å for O, 0.8 Å for Si and 0.9 Å for Lu", "note": "The lattice lengths are the unstrained crystal's, and the bare levels the strained film's.", "hse06_gap_eV": 6.52, "r2scan_rvv10_gap_without_spin_orbit_coupling_eV": 5.37, "spin_orbit_coupling_included": true, "bare_ionisation_energy_eV": 8.4, "bare_electron_affinity_eV": 1.88}, "fit": "2 cells of Lu₂SiO₅(10-1) on 6 of InP(110), with [101] along [001], in 147.0 Å² and 388 atoms; the film is strained by −3.9% and −4.9% in the plane and +2.5% along its normal", "values": {"valence_offset_eV": -2.42, "conduction_offset_eV": 2.72, "work_of_separation_J_per_m2": 0.58, "shortest_distance_across_A": 2.2, "interface_dipole_eV": 0.36, "alignment": "straddling (type I), with the lower conduction edge in InP and the higher valence edge in InP"}, "standard_errors": {}, "definitions": {"valence_offset_eV": "The film's valence edge less the substrate's.", "conduction_offset_eV": "The film's conduction edge less the substrate's.", "work_of_separation_J_per_m2": "The energy to part the interface into two relaxed slabs, with the film still strained.", "shortest_distance_across_A": "The shortest distance between an atom of the substrate and one of the film.", "interface_dipole_eV": "How far joining raises the film's levels against the substrate's, from where a common vacuum level puts them."}, "search": ["the learned potential PET-MAD, with D3's dispersion, relaxed 32 placings, and has a work of separation of 0.57 J/m² for this one", "InP ends, before relaxing and in one cell of its face, in InP, InP at 2.1 Å", "Lu₂SiO₅ ends, before relaxing and in one cell of its face, in O₄, Lu₂ at 0.4 Å, Si₂O₂ at 1.0 Å, Lu₂O₂ at 1.7 Å"], "other_endings": [], "bonding": "shortest distance across 2.20 Å (O–In, the film's atom first); contacts within 1.17 times their covalent radii and 0.7 Å of both atoms' shortest: O–In 2.7 per nm² at 2.20–2.27 Å, Lu–P 2.7 per nm² at 2.76–2.88 Å", "structure": {"cell_A": [[0.0, 11.772, 0.0], [-12.486, 0.0, 0.0], [0.0, 0.0, 56.0]], "symbols": "In P In P In P In P In P In P In P In P In P In P In P In P In P In P In P In P In P In P In P In P In P In P In P In P In P In P In P In P In P In P In P In P In P In P In P In P In P In P In P In P In P In P In P In P In P In P In P In P In P In P In P In P In P In P In P In P In P In P In P In P In P In P In P In P In P In P O O O O Lu Lu O O Si Si Lu Lu O O O O O O O O Lu Lu Si Si O O Lu Lu O O O O O O O O Lu Lu O O Si Si Lu Lu O O O O O O O O Lu Lu Si Si O O Lu Lu O O O O O O O O Lu Lu O O Si Si Lu Lu O O O O O O O O Lu Lu Si Si O O Lu Lu O O O O O O O O Lu Lu O O Si Si Lu Lu O O O O O O O O Lu Lu Si Si O O Lu Lu O O O O O O O O Lu Lu O O Si Si Lu Lu O O O O O O O O Lu Lu Si Si O O Lu Lu O O O O O O O O Lu Lu O O Si Si Lu Lu O O O O O O O O Lu Lu Si Si O O Lu Lu O O O O O O O O Lu Lu O O Si Si Lu Lu O O O O O O O O Lu Lu Si Si O O Lu Lu O O O O O O O O Lu Lu O O Si Si Lu Lu O O O O O O O O Lu Lu Si Si O O Lu Lu O O O O", "substrate_atoms": 132, "positions_from_the_learned_potential_A": [[-8.33, 11.35, 7.23], [-6.24, 4.23, 6.57], [-6.24, 2.93, 8.79], [-8.32, 1.47, 8.89], [-8.32, 11.75, 10.98], [-6.24, 4.38, 10.92], [-6.24, 2.94, 13.03], [-8.32, 1.47, 13.03], [-8.32, 0.0, 15.11], [-6.24, 4.41, 15.11], [-6.24, 2.94, 17.19], [-8.32, 1.47, 17.19], [-8.32, 0.0, 19.27], [-6.24, 4.41, 19.27], [-6.24, 2.94, 21.35], [-8.32, 1.47, 21.35], [-8.33, 0.04, 23.45], [-6.22, 4.44, 23.41], [-6.18, 3.0, 25.5], [-8.34, 1.68, 25.45], [-8.17, 11.75, 27.25], [-6.26, 4.4, 27.6], [-8.33, 5.47, 7.23], [-6.24, 10.12, 6.57], [-6.24, 8.82, 8.79], [-8.32, 7.35, 8.89], [-8.32, 5.87, 10.98], [-6.24, 10.27, 10.92], [-6.24, 8.83, 13.03], [-8.32, 7.36, 13.03], [-8.32, 5.89, 15.11], [-6.24, 10.3, 15.11], [-6.24, 8.83, 17.19], [-8.32, 7.36, 17.19], [-8.32, 5.89, 19.27], [-6.24, 10.3, 19.27], [-6.24, 8.83, 21.35], [-8.32, 7.36, 21.35], [-8.35, 5.84, 23.39], [-6.26, 10.28, 23.43], [-6.26, 8.65, 25.41], [-8.39, 7.31, 25.46], [-8.43, 5.7, 27.4], [-6.43, 9.96, 27.51], [-4.16, 11.35, 7.23], [-2.08, 4.23, 6.57], [-2.08, 2.93, 8.79], [-4.16, 1.47, 8.89], [-4.16, 11.75, 10.98], [-2.08, 4.38, 10.92], [-2.08, 2.94, 13.03], [-4.16, 1.47, 13.03], [-4.16, 0.0, 15.11], [-2.08, 4.41, 15.11], [-2.08, 2.94, 17.19], [-4.16, 1.47, 17.19], [-4.16, 0.0, 19.27], [-2.08, 4.41, 19.27], [-2.08, 2.94, 21.35], [-4.16, 1.47, 21.35], [-4.2, 0.0, 23.45], [-2.07, 4.39, 23.43], [-2.07, 2.77, 25.4], [-4.22, 1.38, 25.62], [-4.36, 11.36, 27.52], [-1.91, 4.07, 27.51], [-4.16, 5.47, 7.23], [-2.08, 10.12, 6.57], [-2.08, 8.82, 8.79], [-4.16, 7.35, 8.89], [-4.16, 5.87, 10.98], [-2.08, 10.27, 10.92], [-2.08, 8.83, 13.03], [-4.16, 7.36, 13.03], [-4.16, 5.89, 15.11], [-2.08, 10.3, 15.11], [-2.08, 8.83, 17.19], [-4.16, 7.36, 17.19], [-4.16, 5.89, 19.27], [-2.08, 10.3, 19.27], [-2.08, 8.83, 21.35], [-4.16, 7.36, 21.35], [-4.13, 5.89, 23.45], [-2.11, 10.32, 23.41], [-2.15, 8.89, 25.5], [-4.11, 7.26, 25.62], [-3.98, 5.47, 27.52], [-2.07, 10.29, 27.6], [-0.0, 11.35, 7.23], [-10.41, 4.23, 6.57], [-10.4, 2.93, 8.79], [-12.48, 1.47, 8.89], [-12.48, 11.75, 10.98], [-10.4, 4.38, 10.92], [-10.41, 2.94, 13.03], [0.0, 1.47, 13.03], [0.0, 0.0, 15.11], [-10.41, 4.41, 15.11], [-10.41, 2.94, 17.19], [0.0, 1.47, 17.19], [0.0, 0.0, 19.27], [-10.41, 4.41, 19.27], [-10.41, 2.94, 21.35], [0.0, 1.47, 21.35], [-12.46, 11.73, 23.39], [-10.44, 4.42, 23.42], [-10.5, 3.09, 25.6], [-12.42, 1.43, 25.46], [-12.39, 11.59, 27.4], [-10.63, 4.49, 27.74], [-0.0, 5.47, 7.23], [-10.41, 10.12, 6.57], [-10.4, 8.82, 8.79], [-12.48, 7.35, 8.89], [-12.48, 5.87, 10.98], [-10.4, 10.27, 10.92], [-10.41, 8.83, 13.03], [0.0, 7.36, 13.03], [0.0, 5.89, 15.11], [-10.41, 10.3, 15.11], [-10.41, 8.83, 17.19], [0.0, 7.36, 17.19], [0.0, 5.89, 19.27], [-10.41, 10.3, 19.27], [-10.41, 8.83, 21.35], [0.0, 7.36, 21.35], [-0.0, 5.93, 23.45], [-10.37, 10.3, 23.42], [-10.31, 8.97, 25.61], [-12.48, 7.56, 25.45], [-0.17, 5.87, 27.25], [-10.19, 10.37, 27.74], [-4.37, 4.15, 49.2], [-3.96, 10.04, 49.21], [-2.88, 6.47, 49.43], [-5.45, 0.59, 49.43], [-4.3, 2.11, 48.53], [-4.02, 8.0, 48.54], [-6.04, 7.39, 48.45], [-8.52, 1.51, 48.45], [-3.22, 5.15, 48.59], [-5.1, 11.03, 48.59], [-8.36, 11.25, 47.89], [-6.2, 5.36, 47.89], [-4.05, 5.77, 47.3], [-4.27, 11.65, 47.3], [-6.4, 10.27, 47.99], [-8.16, 4.38, 48.0], [-8.65, 9.17, 47.1], [-5.92, 3.28, 47.09], [-3.72, 2.44, 46.31], [-4.6, 8.33, 46.31], [-6.68, 8.34, 46.64], [-7.89, 2.46, 46.64], [-5.11, 2.98, 45.71], [-3.21, 8.87, 45.71], [-8.12, 0.4, 45.87], [-6.44, 6.28, 45.87], [-4.26, 6.19, 45.23], [-4.07, 0.3, 45.23], [-5.8, 1.67, 45.1], [-2.51, 7.56, 45.11], [-4.97, 4.17, 44.7], [-3.35, 10.06, 44.7], [-6.63, 8.79, 44.28], [-7.93, 2.91, 44.28], [-5.58, 11.19, 43.8], [-8.98, 5.31, 43.8], [-7.24, 6.74, 43.72], [-7.32, 0.86, 43.72], [-3.26, 0.62, 43.3], [-5.06, 6.51, 43.3], [-6.32, 9.9, 43.17], [-8.24, 4.02, 43.17], [-4.82, 4.45, 42.55], [-3.51, 10.34, 42.55], [-7.6, 10.57, 42.45], [-6.97, 4.69, 42.45], [-2.91, 3.54, 41.92], [-5.42, 9.43, 41.92], [-5.41, 2.43, 41.99], [-2.91, 8.32, 41.99], [-6.97, 7.17, 41.46], [-7.6, 1.28, 41.46], [-3.51, 1.52, 41.37], [-4.82, 7.4, 41.37], [-8.24, 7.84, 40.75], [-6.32, 1.95, 40.75], [-5.07, 5.35, 40.62], [-3.26, 11.23, 40.62], [-7.32, 11.0, 40.19], [-7.25, 5.12, 40.2], [-8.94, 6.53, 40.09], [-5.62, 0.65, 40.1], [-7.95, 8.97, 39.66], [-6.61, 3.08, 39.66], [-3.48, 1.87, 39.19], [-4.83, 7.76, 39.2], [-2.5, 4.3, 38.76], [-5.82, 10.19, 38.76], [-4.12, 11.61, 38.66], [-4.2, 5.72, 38.66], [-6.38, 5.49, 38.24], [-8.18, 11.37, 38.24], [-3.2, 3.0, 38.11], [-5.12, 8.89, 38.11], [-7.94, 9.32, 37.49], [-6.63, 3.43, 37.49], [-4.48, 3.67, 37.4], [-3.85, 9.56, 37.4], [-6.03, 8.4, 36.87], [-8.54, 2.52, 36.86], [-8.53, 7.3, 36.94], [-6.03, 1.41, 36.93], [-3.85, 0.26, 36.41], [-4.48, 6.15, 36.4], [-6.63, 6.38, 36.31], [-7.94, 0.5, 36.31], [-5.12, 0.93, 35.69], [-3.2, 6.82, 35.69], [-8.19, 10.22, 35.56], [-6.38, 4.33, 35.56], [-4.19, 4.09, 35.14], [-4.13, 9.98, 35.14], [-5.84, 11.42, 35.03], [-2.49, 5.53, 35.04], [-4.73, 2.05, 34.65], [-3.59, 7.94, 34.65], [-6.74, 6.85, 34.07], [-7.85, 1.01, 34.13], [-5.69, 9.25, 33.55], [-9.07, 3.34, 33.57], [-7.28, 4.77, 33.52], [-7.26, 10.76, 33.45], [-3.21, 10.29, 33.23], [-5.11, 4.4, 33.23], [-6.22, 7.85, 32.92], [-8.38, 2.01, 32.97], [-5.08, 2.29, 32.51], [-3.24, 8.17, 32.51], [-7.4, 8.3, 31.9], [-7.16, 2.75, 32.18], [-3.28, 1.29, 32.05], [-5.05, 7.17, 32.06], [-5.94, 0.28, 31.88], [-2.38, 6.17, 31.87], [-6.68, 5.28, 31.14], [-7.67, 10.8, 30.61], [-3.78, 11.1, 31.32], [-4.55, 5.21, 31.32], [-8.12, 5.71, 30.6], [-6.5, 0.11, 30.3], [-4.97, 3.23, 30.63], [-3.38, 9.12, 30.63], [-7.79, 8.83, 29.79], [-6.97, 3.19, 29.97], [-8.83, 4.36, 30.1], [-5.05, 11.59, 29.6], [-8.09, 6.76, 29.36], [-7.26, 1.2, 29.37], [-10.61, 4.15, 49.2], [-10.2, 10.04, 49.21], [-9.12, 6.47, 49.43], [-11.69, 0.59, 49.43], [-10.55, 2.11, 48.53], [-10.26, 8.0, 48.54], [-12.28, 7.39, 48.45], [-2.28, 1.51, 48.45], [-9.46, 5.15, 48.59], [-11.34, 11.03, 48.59], [-2.11, 11.25, 47.89], [-12.44, 5.36, 47.89], [-10.29, 5.77, 47.3], [-10.51, 11.65, 47.3], [-0.16, 10.27, 47.99], [-1.92, 4.38, 48.0], [-2.4, 9.17, 47.1], [-12.16, 3.28, 47.09], [-9.97, 2.44, 46.31], [-10.84, 8.33, 46.31], [-0.43, 8.34, 46.64], [-1.65, 2.46, 46.64], [-11.36, 2.98, 45.71], [-9.45, 8.87, 45.71], [-1.88, 0.4, 45.87], [-0.2, 6.28, 45.87], [-10.5, 6.19, 45.23], [-10.31, 0.3, 45.23], [-12.05, 1.67, 45.1], [-8.76, 7.56, 45.11], [-11.21, 4.17, 44.7], [-9.59, 10.06, 44.7], [-0.38, 8.79, 44.28], [-1.69, 2.91, 44.28], [-11.83, 11.19, 43.8], [-2.74, 5.31, 43.8], [-1.0, 6.74, 43.72], [-1.08, 0.86, 43.72], [-9.5, 0.62, 43.3], [-11.31, 6.51, 43.3], [-0.08, 9.9, 43.17], [-2.0, 4.02, 43.17], [-11.06, 4.45, 42.55], [-9.75, 10.34, 42.55], [-1.36, 10.57, 42.45], [-0.72, 4.69, 42.45], [-9.15, 3.54, 41.92], [-11.66, 9.43, 41.92], [-11.66, 2.43, 41.99], [-9.16, 8.32, 41.99], [-0.73, 7.17, 41.46], [-1.35, 1.28, 41.46], [-9.75, 1.52, 41.37], [-11.06, 7.4, 41.37], [-2.0, 7.84, 40.75], [-0.08, 1.95, 40.75], [-11.31, 5.35, 40.62], [-9.5, 11.23, 40.62], [-1.08, 11.0, 40.19], [-1.0, 5.12, 40.2], [-2.7, 6.53, 40.09], [-11.86, 0.65, 40.1], [-1.71, 8.97, 39.66], [-0.37, 3.08, 39.66], [-9.72, 1.87, 39.19], [-11.08, 7.76, 39.2], [-8.74, 4.3, 38.76], [-12.06, 10.19, 38.76], [-10.36, 11.61, 38.66], [-10.44, 5.72, 38.66], [-0.14, 5.49, 38.24], [-1.94, 11.37, 38.24], [-9.45, 3.0, 38.11], [-11.36, 8.89, 38.11], [-1.69, 9.32, 37.49], [-0.39, 3.43, 37.49], [-10.72, 3.67, 37.4], [-10.09, 9.56, 37.4], [-12.27, 8.4, 36.87], [-2.29, 2.52, 36.86], [-2.29, 7.3, 36.94], [-12.28, 1.41, 36.93], [-10.09, 0.26, 36.41], [-10.72, 6.15, 36.4], [-0.39, 6.38, 36.31], [-1.7, 0.5, 36.31], [-11.37, 0.93, 35.69], [-9.44, 6.82, 35.69], [-1.94, 10.22, 35.56], [-0.13, 4.33, 35.56], [-10.5, 4.12, 35.09], [-10.3, 10.0, 35.09], [-12.06, 11.4, 35.05], [-8.75, 5.51, 35.05], [-11.04, 2.06, 34.64], [-9.77, 7.95, 34.64], [-0.48, 6.91, 34.13], [-1.58, 0.97, 34.06], [-11.74, 9.22, 33.57], [-2.63, 3.36, 33.54], [-1.07, 4.88, 33.46], [-1.04, 10.66, 33.52], [-9.32, 10.26, 33.06], [-11.49, 4.37, 33.06], [-12.44, 7.89, 32.97], [-2.1, 1.96, 32.91], [-11.26, 2.19, 32.48], [-9.56, 8.08, 32.47], [-1.16, 8.64, 32.17], [-0.92, 2.41, 31.87], [-9.33, 1.2, 31.96], [-11.49, 7.09, 31.95], [-11.82, 0.15, 31.94], [-9.0, 6.05, 31.94], [-0.65, 4.91, 30.59], [-1.66, 11.17, 31.11], [-9.91, 10.96, 31.12], [-10.9, 5.08, 31.13], [-1.83, 6.0, 30.29], [-0.21, 11.59, 30.6], [-11.15, 3.06, 30.59], [-9.64, 8.94, 30.59], [-1.37, 9.08, 29.97], [-0.49, 2.95, 29.76], [-3.28, 5.7, 29.6], [-11.99, 10.23, 30.11], [-1.07, 7.09, 29.36], [-0.22, 0.87, 29.36]], "relaxed_positions_A": [[-8.33, 11.35, 7.23], [-6.24, 4.23, 6.57], [-6.24, 2.93, 8.79], [-8.32, 1.47, 8.89], [-8.32, 11.75, 10.98], [-6.24, 4.38, 10.92], [-6.24, 2.94, 13.03], [-8.32, 1.47, 13.03], [-8.32, 0.0, 15.11], [-6.24, 4.41, 15.11], [-6.24, 2.94, 17.19], [-8.32, 1.47, 17.19], [-8.32, 0.0, 19.27], [-6.24, 4.41, 19.27], [-6.24, 2.94, 21.35], [-8.32, 1.47, 21.35], [-8.32, 0.03, 23.44], [-6.22, 4.44, 23.41], [-6.17, 3.01, 25.52], [-8.33, 1.66, 25.45], [-8.2, 11.68, 27.19], [-6.25, 4.41, 27.62], [-8.33, 5.47, 7.23], [-6.24, 10.12, 6.57], [-6.24, 8.82, 8.79], [-8.32, 7.35, 8.89], [-8.32, 5.87, 10.98], [-6.24, 10.27, 10.92], [-6.24, 8.83, 13.03], [-8.32, 7.36, 13.03], [-8.32, 5.89, 15.11], [-6.24, 10.3, 15.11], [-6.24, 8.83, 17.19], [-8.32, 7.36, 17.19], [-8.32, 5.89, 19.27], [-6.24, 10.3, 19.27], [-6.24, 8.83, 21.35], [-8.32, 7.36, 21.35], [-8.35, 5.85, 23.4], [-6.25, 10.27, 23.44], [-6.26, 8.65, 25.42], [-8.4, 7.31, 25.47], [-8.42, 5.7, 27.42], [-6.42, 9.94, 27.55], [-4.16, 11.35, 7.23], [-2.08, 4.23, 6.57], [-2.08, 2.93, 8.79], [-4.16, 1.47, 8.89], [-4.16, 11.75, 10.98], [-2.08, 4.38, 10.92], [-2.08, 2.94, 13.03], [-4.16, 1.47, 13.03], [-4.16, 0.0, 15.11], [-2.08, 4.41, 15.11], [-2.08, 2.94, 17.19], [-4.16, 1.47, 17.19], [-4.16, 0.0, 19.27], [-2.08, 4.41, 19.27], [-2.08, 2.94, 21.35], [-4.16, 1.47, 21.35], [-4.2, 0.01, 23.46], [-2.07, 4.39, 23.44], [-2.07, 2.76, 25.42], [-4.22, 1.37, 25.64], [-4.36, 11.37, 27.56], [-1.91, 4.05, 27.55], [-4.16, 5.47, 7.23], [-2.08, 10.12, 6.57], [-2.08, 8.82, 8.79], [-4.16, 7.35, 8.89], [-4.16, 5.87, 10.98], [-2.08, 10.27, 10.92], [-2.08, 8.83, 13.03], [-4.16, 7.36, 13.03], [-4.16, 5.89, 15.11], [-2.08, 10.3, 15.11], [-2.08, 8.83, 17.19], [-4.16, 7.36, 17.19], [-4.16, 5.89, 19.27], [-2.08, 10.3, 19.27], [-2.08, 8.83, 21.35], [-4.16, 7.36, 21.35], [-4.13, 5.9, 23.46], [-2.11, 10.32, 23.41], [-2.15, 8.89, 25.52], [-4.11, 7.26, 25.64], [-3.96, 5.48, 27.56], [-2.07, 10.29, 27.62], [-0.0, 11.35, 7.23], [-10.41, 4.23, 6.57], [-10.4, 2.93, 8.79], [-12.48, 1.47, 8.89], [-12.48, 11.75, 10.98], [-10.4, 4.38, 10.92], [-10.41, 2.94, 13.03], [0.0, 1.47, 13.03], [0.0, 0.0, 15.11], [-10.41, 4.41, 15.11], [-10.41, 2.94, 17.19], [0.0, 1.47, 17.19], [0.0, 0.0, 19.27], [-10.41, 4.41, 19.27], [-10.41, 2.94, 21.35], [0.0, 1.47, 21.35], [-12.46, 11.74, 23.4], [-10.44, 4.42, 23.42], [-10.49, 3.08, 25.59], [-12.42, 1.43, 25.47], [-12.39, 11.59, 27.42], [-10.6, 4.43, 27.75], [-0.0, 5.47, 7.23], [-10.41, 10.12, 6.57], [-10.4, 8.82, 8.79], [-12.48, 7.35, 8.89], [-12.48, 5.87, 10.98], [-10.4, 10.27, 10.92], [-10.41, 8.83, 13.03], [0.0, 7.36, 13.03], [0.0, 5.89, 15.11], [-10.41, 10.3, 15.11], [-10.41, 8.83, 17.19], [0.0, 7.36, 17.19], [0.0, 5.89, 19.27], [-10.41, 10.3, 19.27], [-10.41, 8.83, 21.35], [0.0, 7.36, 21.35], [-0.0, 5.92, 23.44], [-10.38, 10.3, 23.42], [-10.32, 8.96, 25.59], [-12.49, 7.55, 25.45], [-0.13, 5.8, 27.19], [-10.22, 10.32, 27.75], [-4.37, 4.14, 49.16], [-3.96, 10.02, 49.16], [-2.88, 6.46, 49.39], [-5.45, 0.57, 49.39], [-4.3, 2.09, 48.49], [-4.02, 7.98, 48.49], [-6.04, 7.37, 48.41], [-8.53, 1.49, 48.4], [-3.22, 5.13, 48.55], [-5.1, 11.01, 48.55], [-8.36, 11.23, 47.84], [-6.2, 5.34, 47.85], [-4.05, 5.75, 47.25], [-4.27, 11.63, 47.25], [-6.4, 10.25, 47.95], [-8.16, 4.37, 47.95], [-8.65, 9.15, 47.05], [-5.92, 3.26, 47.05], [-3.73, 2.42, 46.26], [-4.6, 8.31, 46.26], [-6.68, 8.32, 46.59], [-7.89, 2.44, 46.59], [-5.11, 2.96, 45.67], [-3.21, 8.85, 45.67], [-8.12, 0.38, 45.82], [-6.44, 6.26, 45.82], [-4.26, 6.17, 45.18], [-4.07, 0.28, 45.18], [-5.8, 1.65, 45.06], [-2.52, 7.54, 45.06], [-4.97, 4.15, 44.65], [-3.35, 10.04, 44.65], [-6.63, 8.78, 44.23], [-7.93, 2.89, 44.23], [-5.59, 11.17, 43.75], [-8.98, 5.29, 43.75], [-7.24, 6.72, 43.67], [-7.32, 0.84, 43.67], [-3.26, 0.61, 43.25], [-5.06, 6.49, 43.25], [-6.33, 9.89, 43.12], [-8.24, 4.0, 43.12], [-4.82, 4.43, 42.5], [-3.51, 10.32, 42.5], [-7.6, 10.55, 42.41], [-6.97, 4.67, 42.41], [-2.91, 3.52, 41.88], [-5.42, 9.41, 41.87], [-5.41, 2.42, 41.95], [-2.91, 8.3, 41.95], [-6.97, 7.15, 41.42], [-7.6, 1.26, 41.42], [-3.51, 1.5, 41.32], [-4.82, 7.39, 41.32], [-8.25, 7.82, 40.7], [-6.32, 1.94, 40.7], [-5.07, 5.33, 40.57], [-3.26, 11.22, 40.57], [-7.32, 10.98, 40.15], [-7.25, 5.1, 40.15], [-8.95, 6.52, 40.05], [-5.62, 0.63, 40.05], [-7.96, 8.95, 39.62], [-6.61, 3.06, 39.62], [-3.48, 1.85, 39.15], [-4.84, 7.74, 39.15], [-2.5, 4.29, 38.71], [-5.82, 10.17, 38.72], [-4.12, 11.59, 38.62], [-4.2, 5.7, 38.62], [-6.38, 5.47, 38.2], [-8.19, 11.36, 38.19], [-3.2, 2.98, 38.06], [-5.12, 8.87, 38.07], [-7.94, 9.3, 37.44], [-6.63, 3.42, 37.45], [-4.48, 3.65, 37.35], [-3.85, 9.54, 37.35], [-6.03, 8.39, 36.82], [-8.54, 2.5, 36.82], [-8.54, 7.28, 36.89], [-6.04, 1.4, 36.89], [-3.85, 0.25, 36.36], [-4.48, 6.13, 36.36], [-6.63, 6.37, 36.27], [-7.94, 0.48, 36.27], [-5.12, 0.92, 35.64], [-3.2, 6.8, 35.65], [-8.19, 10.2, 35.52], [-6.38, 4.31, 35.52], [-4.19, 4.08, 35.12], [-4.13, 9.96, 35.12], [-5.84, 11.4, 34.99], [-2.49, 5.51, 34.99], [-4.75, 2.06, 34.62], [-3.58, 7.94, 34.62], [-6.73, 6.81, 34.05], [-7.86, 0.98, 34.11], [-5.69, 9.23, 33.56], [-9.07, 3.33, 33.57], [-7.28, 4.74, 33.52], [-7.26, 10.73, 33.46], [-3.22, 10.27, 33.22], [-5.1, 4.39, 33.22], [-6.23, 7.84, 32.92], [-8.37, 1.99, 32.98], [-5.07, 2.29, 32.5], [-3.26, 8.18, 32.5], [-7.43, 8.32, 31.92], [-7.14, 2.73, 32.2], [-3.27, 1.3, 32.03], [-5.05, 7.19, 32.03], [-5.91, 0.26, 31.93], [-2.41, 6.15, 31.93], [-6.68, 5.28, 31.17], [-7.67, 10.8, 30.66], [-3.76, 11.11, 31.35], [-4.56, 5.22, 31.35], [-8.12, 5.73, 30.62], [-6.48, 0.12, 30.36], [-4.97, 3.27, 30.65], [-3.36, 9.15, 30.65], [-7.83, 8.85, 29.82], [-6.96, 3.23, 30.01], [-8.83, 4.38, 30.11], [-5.04, 11.57, 29.65], [-8.08, 6.79, 29.39], [-7.22, 1.24, 29.47], [-10.61, 4.14, 49.16], [-10.2, 10.02, 49.16], [-9.12, 6.46, 49.39], [-11.69, 0.57, 49.39], [-10.55, 2.09, 48.49], [-10.26, 7.98, 48.49], [-12.28, 7.37, 48.41], [-2.28, 1.49, 48.4], [-9.47, 5.13, 48.55], [-11.34, 11.01, 48.55], [-2.11, 11.23, 47.84], [-12.45, 5.34, 47.85], [-10.29, 5.75, 47.25], [-10.51, 11.63, 47.25], [-0.16, 10.25, 47.95], [-1.92, 4.37, 47.95], [-2.41, 9.15, 47.05], [-12.16, 3.26, 47.05], [-9.97, 2.42, 46.26], [-10.84, 8.31, 46.26], [-0.44, 8.32, 46.59], [-1.65, 2.44, 46.59], [-11.36, 2.96, 45.67], [-9.45, 8.85, 45.67], [-1.88, 0.38, 45.82], [-0.2, 6.26, 45.82], [-10.5, 6.17, 45.18], [-10.31, 0.28, 45.18], [-12.05, 1.65, 45.06], [-8.76, 7.54, 45.06], [-11.21, 4.15, 44.65], [-9.59, 10.04, 44.65], [-0.38, 8.78, 44.23], [-1.69, 2.89, 44.23], [-11.83, 11.17, 43.75], [-2.74, 5.29, 43.75], [-1.0, 6.72, 43.67], [-1.08, 0.84, 43.67], [-9.5, 0.61, 43.25], [-11.31, 6.49, 43.25], [-0.08, 9.89, 43.12], [-2.0, 4.0, 43.12], [-11.06, 4.43, 42.5], [-9.75, 10.32, 42.5], [-1.36, 10.55, 42.41], [-0.73, 4.67, 42.41], [-9.15, 3.52, 41.88], [-11.66, 9.41, 41.87], [-11.66, 2.42, 41.95], [-9.16, 8.3, 41.95], [-0.73, 7.15, 41.42], [-1.36, 1.26, 41.42], [-9.75, 1.5, 41.32], [-11.06, 7.39, 41.32], [-2.0, 7.82, 40.7], [-0.08, 1.94, 40.7], [-11.31, 5.33, 40.57], [-9.5, 11.22, 40.57], [-1.08, 10.98, 40.15], [-1.0, 5.1, 40.15], [-2.7, 6.52, 40.05], [-11.86, 0.63, 40.05], [-1.71, 8.95, 39.62], [-0.37, 3.06, 39.62], [-9.73, 1.85, 39.15], [-11.08, 7.74, 39.15], [-8.75, 4.29, 38.71], [-12.06, 10.17, 38.72], [-10.37, 11.59, 38.62], [-10.45, 5.7, 38.62], [-0.14, 5.47, 38.2], [-1.94, 11.36, 38.19], [-9.45, 2.98, 38.06], [-11.36, 8.87, 38.07], [-1.7, 9.3, 37.44], [-0.39, 3.42, 37.45], [-10.72, 3.65, 37.35], [-10.09, 9.54, 37.35], [-12.27, 8.39, 36.82], [-2.3, 2.5, 36.82], [-2.29, 7.28, 36.89], [-12.28, 1.4, 36.89], [-10.09, 0.25, 36.36], [-10.72, 6.13, 36.36], [-0.39, 6.37, 36.27], [-1.7, 0.48, 36.27], [-11.37, 0.92, 35.64], [-9.45, 6.8, 35.65], [-1.95, 10.2, 35.52], [-0.14, 4.31, 35.52], [-10.51, 4.1, 35.07], [-10.3, 9.99, 35.07], [-12.06, 11.38, 35.0], [-8.75, 5.49, 35.0], [-11.05, 2.06, 34.61], [-9.76, 7.95, 34.61], [-0.47, 6.86, 34.11], [-1.59, 0.93, 34.05], [-11.74, 9.21, 33.57], [-2.63, 3.35, 33.56], [-1.06, 4.84, 33.46], [-1.05, 10.63, 33.52], [-9.33, 10.26, 33.06], [-11.48, 4.37, 33.06], [-12.44, 7.88, 32.98], [-2.1, 1.96, 32.92], [-11.24, 2.21, 32.47], [-9.57, 8.09, 32.47], [-1.18, 8.62, 32.2], [-0.9, 2.43, 31.92], [-9.34, 1.21, 31.96], [-11.47, 7.09, 31.96], [-11.81, 0.19, 31.95], [-9.01, 6.07, 31.95], [-0.65, 4.92, 30.65], [-1.64, 11.17, 31.17], [-9.92, 10.98, 31.17], [-10.89, 5.09, 31.17], [-1.84, 6.0, 30.36], [-0.2, 11.62, 30.62], [-11.16, 3.1, 30.62], [-9.65, 8.99, 30.62], [-1.37, 9.11, 30.01], [-0.5, 2.97, 29.81], [-3.28, 5.68, 29.65], [-11.99, 10.27, 30.11], [-1.1, 7.13, 29.47], [-0.25, 0.9, 29.39]], "largest_force_eV_per_A": 0.064}, "notes_on_the_results": {"warnings": ["The joined cell has rearranged, moving an atom of O in Lu₂SiO₅ by 1.4 Å, and another search could end elsewhere.", "In the joined cell, through much of the slab of Lu₂SiO₅, some distances between neighbours have changed by about 0.3 Å beyond any strain, so it may no longer have the structure that is named."]}, "run_times": ["structure search with the learned potential PET-MAD and D3 (388 atoms): 2,128 s on 16 vCPUs (AMD EPYC).", "r²SCAN+rVV10 potentials and edges of a bulk crystal in our DFT code (2 atoms): 13 s on 16 vCPUs (Intel Xeon).", "HSE06 band edges of a bulk crystal in our DFT code (2 atoms): 19 s on 16 vCPUs (Intel Xeon).", "r²SCAN+rVV10 potentials and edges of a bulk crystal in our DFT code (32 atoms): 26 s on 16 vCPUs (AMD EPYC).", "HSE06 band edges of a bulk crystal in our DFT code (32 atoms): 62 s on 60 vCPUs (AMD EPYC).", "r²SCAN+rVV10 relaxation of a slab in our DFT code (388 atoms): 3,083 s on 60 vCPUs (AMD EPYC).", "r²SCAN+rVV10 single point of a slab in our DFT code (388 atoms): 894 s on 60 vCPUs (AMD EPYC).", "r²SCAN+rVV10 relaxation of a slab in our DFT code (132 atoms): 126 s on 16 vCPUs (AMD EPYC).", "r²SCAN+rVV10 single point of a slab in our DFT code (132 atoms): 69 s on 16 vCPUs (AMD EPYC).", "r²SCAN+rVV10 relaxation of a slab in our DFT code (256 atoms): 2,223 s on 16 vCPUs (AMD EPYC).", "r²SCAN+rVV10 single point of a slab in our DFT code (256 atoms): 800 s on 16 vCPUs (AMD EPYC)."]}